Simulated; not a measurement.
{"film": "amorphous In–Ga–Zn oxide (In:Ga:Zn = 5:1:6)", "defect": "one added O", "series": "Added O atoms in amorphous In–Ga–Zn oxide (In:Ga:Zn = 5:1:6), from site to site", "method": "Plane-wave PAW DFT in our DFT code, at the one k-point (¼, ¼, ¼) and at the film's own fixed lattice. r²SCAN found the structures, with the middle of a smooth cutoff at 330 eV in the searches and then at 540 eV. HSE06, DD-PBE0 and HISS are single points at those structures, at 510 eV. DD-PBE0 has 1/ε∞ = 0.256 of exact exchange, by the film's calculated ε∞, and HISS is a double range-separated hybrid. An even number of electrons was relaxed without spin, and then tested for a lower magnetic state in r²SCAN, but in the hybrids only at a peroxide's saddles with a narrow gap. \"HSE06, relaxed\" is no single point, but has each structure converged again in HSE06. At each charge DFT relaxed starting structures about the site. Where a first round of those gave a form of the wanted sort, with an even number of electrons, a learned potential proposed more. The lowest form of that sort was taken, which needn't be the lowest in the cell. Where hops were searched, it then settled, step by step, into any lower minimum that it reaches with its charge kept, either over less than 0.2 eV or, if that minimum is no hop away, by a way no higher than its lowest hop. The film wasn't annealed about it. At −2 the added O is an oxide ion like the rest, and is taken to be the one that is left over when all O are matched to the perfect film's sites by the least movement. At 0 two O are bonded, as a peroxide. The first starts lay within about 3.5 Å of the chosen O, and were followed wherever they relaxed to. The charge −1, which has one hole within 4.2 Å of the added O, was searched from their forms. A single hole counts as trapped if two atoms have at least 0.45 of its spin in r²SCAN, by Hirshfeld's moments. r²SCAN tends to spread a hole, and to distort the film too little about it. It may find none where a hybrid would, and the hybrids' single points may bind one too weakly. That, or a missed form, would make the correlation energy U too low. So a hole was also relaxed in HSE06 directly, with the metals pushed back from one O near the defect, and the spin set there. It began from r²SCAN's lowest minimum, or from the form with no hole, and r²SCAN's starts may include its result. In \"HSE06, relaxed\", levels and comparisons between sites take the lower of the two forms, unless that hole went over 4.2 Å away. Where it's over 0.1 eV the lower, those comparisons leave out the other methods' values that involve this charge, as a film's means always do. They leave out those values in every method where HSE06's hole didn't stay at the defect, and r²SCAN's lies over 0.2 eV above one that spread or went elsewhere. A hop moves the defect by over 1.5 Å, or changes which anions are bonded to each other. It keeps its charge all the way, and in r²SCAN has a barrier back of at least 0.15 eV. Ways on which the charge leaves for a band weren't aimed at, and don't count. An oxide ion often moves by pushing on the next, so any O within 3 Å of it may make that move. But where the spare's own place moves no more than 1.5 Å, it's called a rearrangement, and isn't ranked among the ion's hops. A peroxide's paths were searched without spin, so a lower one on which its two holes part would be missed. A hop's barrier is r²SCAN's highest saddle over the start, with no zero-point energy or correction for images. Where it has several, those within 0.1 eV of that one were tested too, and some lower ones, as where its prefactor is large. So was every saddle at which a peroxide's bond is over 1.6 Å long, or shared with a third O, as the hybrids raise those. Its rate adds the waiting time over any of them that lengthens the wait by a quarter or more in some method. An untested one may still be the slowest. A rate is along that one way, and counts no time in any minimum but the start. A hop's end may fall further. A single hop may be undone, so these aren't the activation energies of diffusion. Climbing-image nudged elastic bands (NEBs) ran towards the likeliest neighbouring minima. A saddle was sought at each hump, and any that converged was relaxed down both sides, until saddles, or NEBs with no hump, joined the two ends, or a few rounds had run. The lowest hops found are given, with each sort of end in turn. Rates are from harmonic transition-state theory with quantum modes and no thermal expansion, times Skodje and Truhlar's tunnelling factor for a parabolic barrier. A prefactor is one saddle's rate divided by exp(−barrier/kT), so it includes the zero-point energy, which the barrier leaves out. Every method's rate has r²SCAN's prefactor, in which any other mode within 15 cm⁻¹ of zero counts as 15. The modes are the whole cell's, at the lower cutoff. Structures and charges are r²SCAN's. A way that was still unjoined after a few rounds of NEBs was dropped, unless those put it under every joined hop, in which case more were run. In, Ga and Zn count as bonded to O, F or N within 2.65, 2.35 and 2.5 Å, and to Cl within 0.35 more. Two anions are bonded within 2.1 Å, or 2.3 with Cl. A metal's count of O leaves out an added O₂. Its bond to O is broken or made if it passes that length by 0.15 Å on both sides.", "film's_making": "The film is modelled by 7 cubic, periodic and stoichiometric cells of 162 atoms, with no surface and no hydrogen of their own. A learned potential cooled each from a melt, at 10 K/ps from 1,900 to 700 K, at no pressure. 1 more of this film's cells was dropped for beginning to crystallise. r²SCAN relaxed the cells to zero pressure, though a cube keeps a shear stress of about 1 GPa, and aged them: it put a vacancy (neutral, and +2) or a proton at each O, or a hydride beside each metal atom, relaxed, undid that and relaxed again, and kept any form that was over 0.04 eV lower with no O–O or metal–metal bond. A wider search can still find lower ones. A sputtered or ALD film isn't made so, and its structure may differ.", "known_errors": "At 14 sites of seven such defects in two compositions, r²SCAN's search was repeated with about twice the starts and paths. Two, of F and Cl in an O's place, found lower starts and hadn't ended. Of the others' 14 lowest barriers, eight stayed within 0.05 eV, and six fell, by 3 to 23%, so a lower hop is often missed. Converged again in cells four times as large, in r²SCAN at the lower cutoff, 13 barriers moved by 0.06 eV (root mean square; 4% of their mean), and one of them by about 20%. Another, which moves 26 atoms, didn't converge there. At the same structures, 94 r²SCAN barriers, none of them O₂'s, differed in VASP by 0.05 eV (root mean square; 4% of their mean), and the oxide ion's by 9%. Against the RPA at the same structures, 131 barriers of F, Cl, N₂ and the oxide ion differed by 8% in r²SCAN, 4% in HSE06, 5% in DD-PBE0 and 14% in HISS (root mean squares, over their mean of 1.3 eV). But 31 of a peroxide were on average 5% under the RPA's in r²SCAN, and 28% over it in HSE06, 33% in DD-PBE0 and 55% in HISS. These defects' prefactors weren't tested, and nor was the harmonic approximation.", "lab_check": "We know of no measured barrier or rate that is surely this defect's, so these values are unchecked.", "cell": {"atoms": "In30 Ga6 Zn36 O90", "side_Å": 12.75, "film's_density_g/cm³": 6.14}, "site": "cell 4, site 81, an O that was chosen at random, apart from its cell's others", "charges": [{"charge": "−2", "start": {"it_is": "an oxide ion", "its_anions": [{"atom": "O", "its_metals_(and_how_many_O_each_has)": "Ga at 1.92 Å (5 O), Zn at 1.98 Å (4 O), In at 2.16 Å (6 O)", "Bader_charge_e": -1.3}]}, "other_charges'_lowest_forms,_with_electrons_at_the_conduction_edge": {"0": {"away_Å": 6.0, "over_this_start,_with_that_move_but_no_barrier_eV": {"r²SCAN": 1.17, "HSE06": 1.54, "DD-PBE0": 2.18, "HISS": 2.34, "HSE06, relaxed": 1.61}}, "−1": {"away_Å": 0.3, "over_this_start,_with_that_move_but_no_barrier_eV": {"r²SCAN": 0.9, "HSE06": 1.26, "DD-PBE0": 1.58, "HISS": 1.63, "HSE06, relaxed": 1.28}}}, "search": "22 relaxations at neighbouring places, 21 NEBs and 19 saddles, some of which may be the same", "hops": [{"hop": "the spare oxide ion moves on", "the_spare's_place_moves,_whichever_O_takes_it,_by_Å": 3.87, "saddles_on_the_way": 3, "film's_change": {"furthest_move": "O by 2.25 Å", "move_over_0.5_Å": "8 O, 1 Zn and 1 In", "bonds_broken": "3 In–O, 1 Ga–O and 3 Zn–O", "bonds_made": "3 In–O and 3 Zn–O"}, "saddle": {"its_unstable_mode_moves_most": "O", "moving_O's_metals": "Zn at 1.92 Å (5 O), In at 2.06 Å (5 O), In at 2.55 Å (5 O)", "atoms_within_3.5_Å_of_the_moving_O_xyz": "O 0.00 0.00 0.00; Zn -1.05 -0.19 1.60; In -1.07 -1.33 -1.14; Zn -1.49 1.72 -1.15; In 2.41 -0.76 0.35; O 0.45 1.06 2.53; O -0.01 1.77 -2.21; O -2.72 -0.97 0.28; O 1.84 -1.86 -1.30; Zn 1.51 2.23 -1.18; O 2.66 1.27 0.00; Zn 1.65 2.10 1.56; O -0.48 -3.12 -0.18; O -0.70 -1.78 2.77; O -0.31 -1.36 -3.13", "imaginary_wavenumber_cm⁻¹": 133}, "end": {"it_is": "an oxide ion", "its_anions": [{"atom": "O", "its_metals_(and_how_many_O_each_has)": "Zn at 1.95 Å (5 O), In at 2.06 Å (5 O), In at 2.06 Å (5 O)", "Bader_charge_e": -1.28}]}, "end_over_the_start_eV": {"r²SCAN": 0.27, "HSE06": 0.21, "DD-PBE0": 0.2, "HISS": 0.08, "HSE06, relaxed": 0.24}, "barrier_eV": {"r²SCAN": 0.52, "HSE06": 0.49, "DD-PBE0": 0.49, "HISS": 0.47, "HSE06, relaxed": 0.53}, "barrier's_range_across_methods": {"eV": 0.05, "percent_of_their_mean": 11}, "zero-point_change_eV": 0.03, "other_saddles_that_slow_it": [{"over_r²SCAN's_highest_eV": {"r²SCAN": -0.04, "HSE06": -0.11, "DD-PBE0": -0.11, "HISS": -0.21}, "imaginary_wavenumber_cm⁻¹": 53, "zero-point_change_eV": 0.04, "prefactor_THz": {"100 °C": 0.16, "250 °C": 0.19, "400 °C": 0.21}}, {"over_r²SCAN's_highest_eV": {"r²SCAN": -0.08, "HSE06": -0.08, "DD-PBE0": -0.09, "HISS": -0.13}, "imaginary_wavenumber_cm⁻¹": 64, "zero-point_change_eV": 0.04, "prefactor_THz": {"100 °C": 0.054, "250 °C": 0.065, "400 °C": 0.07}}], "rates": {"100 °C": {"prefactor_THz": 0.25, "log10_of_the_rate_per_second": {"r²SCAN": 4.1, "HSE06": 4.6, "DD-PBE0": 4.6, "HISS": 4.9, "HSE06, relaxed": 4.1}, "range_in_decades": 0.8}, "250 °C": {"prefactor_THz": 0.28, "log10_of_the_rate_per_second": {"r²SCAN": 6.1, "HSE06": 6.4, "DD-PBE0": 6.5, "HISS": 6.8, "HSE06, relaxed": 6.1}, "range_in_decades": 0.7}, "400 °C": {"prefactor_THz": 0.29, "log10_of_the_rate_per_second": {"r²SCAN": 7.1, "HSE06": 7.4, "DD-PBE0": 7.5, "HISS": 7.7, "HSE06, relaxed": 7.2}, "range_in_decades": 0.6}}, "notes": ["Its rates count the other saddles given too, while the barrier and the prefactor beside them are those of r²SCAN's highest alone. A height over it is from single points at both saddles, as the search left them, with spin tested only at a narrow gap. Relaxed HSE06 takes HSE06's."]}, {"hop": "the spare oxide ion moves on", "the_spare's_place_moves,_whichever_O_takes_it,_by_Å": 1.79, "saddles_on_the_way": 1, "film's_change": {"furthest_move": "O by 1.79 Å", "move_over_0.5_Å": "3 O", "bonds_broken": "1 In–O, 1 Ga–O and 1 Zn–O", "bonds_made": "2 In–O and 1 Zn–O"}, "saddle": {"its_unstable_mode_moves_most": "O", "moving_O's_metals": "Zn at 1.90 Å (5 O), In at 2.04 Å (4 O), In at 2.10 Å (6 O)", "atoms_within_3.5_Å_of_the_moving_O_xyz": "O 0.00 0.00 0.00; Zn -1.14 1.45 -0.48; In -0.78 -1.81 -0.52; In 0.92 1.13 1.51; O 0.37 2.73 0.10; O -2.85 0.17 -0.13; O 2.69 0.95 0.21; O 0.78 -2.74 0.42; Zn -2.17 -0.10 1.90; O -0.73 -1.29 -2.55; O -1.01 1.41 2.41; In 2.66 0.74 -1.82; O 1.87 -0.33 2.76; O -1.82 1.85 -2.27", "imaginary_wavenumber_cm⁻¹": 82}, "end": {"it_is": "an oxide ion", "its_anions": [{"atom": "O", "its_metals_(and_how_many_O_each_has)": "Zn at 2.03 Å (4 O), Zn at 2.06 Å (4 O), Zn at 2.11 Å (5 O), In at 2.17 Å (5 O)", "Bader_charge_e": -1.29}]}, "end_over_the_start_eV": {"r²SCAN": 0.62, "HSE06": 0.68, "DD-PBE0": 0.68, "HISS": 0.75, "HSE06, relaxed": 0.71}, "barrier_eV": {"r²SCAN": 1.01, "HSE06": 1.07, "DD-PBE0": 1.07, "HISS": 1.13, "HSE06, relaxed": 1.11}, "barrier's_range_across_methods": {"eV": 0.12, "percent_of_their_mean": 12}, "zero-point_change_eV": -0.01, "rates": {"100 °C": {"prefactor_THz": 3.3, "log10_of_the_rate_per_second": {"r²SCAN": -1.1, "HSE06": -1.9, "DD-PBE0": -1.9, "HISS": -2.7, "HSE06, relaxed": -2.4}, "range_in_decades": 1.7}, "250 °C": {"prefactor_THz": 3.4, "log10_of_the_rate_per_second": {"r²SCAN": 2.8, "HSE06": 2.2, "DD-PBE0": 2.2, "HISS": 1.6, "HSE06, relaxed": 1.9}, "range_in_decades": 1.2}, "400 °C": {"prefactor_THz": 3.4, "log10_of_the_rate_per_second": {"r²SCAN": 5.0, "HSE06": 4.5, "DD-PBE0": 4.5, "HISS": 4.1, "HSE06, relaxed": 4.3}, "range_in_decades": 0.9}}}], "barriers_of_the_other_hops_that_were_found,_in_r²SCAN_at_the_lower_cutoff_eV": [1.12]}, {"charge": "0", "start": {"it_is": "a peroxide ion", "bonds": ["O–O at 1.494 Å"], "its_anions": [{"atom": "O", "its_metals_(and_how_many_O_each_has)": "Zn at 2.04 Å (4 O), In at 2.22 Å (5 O)", "Bader_charge_e": -0.73}, {"atom": "O", "its_metals_(and_how_many_O_each_has)": "In at 2.36 Å (6 O), In at 2.44 Å (6 O), In at 2.47 Å (6 O)", "Bader_charge_e": -0.72}]}, "other_charges'_lowest_forms,_with_electrons_at_the_conduction_edge": {"−1": {"away_Å": 5.8, "over_this_start,_with_that_move_but_no_barrier_eV": {"r²SCAN": -0.27, "HSE06": -0.28, "DD-PBE0": -0.6, "HISS": -0.72, "HSE06, relaxed": -0.33}}, "−2": {"away_Å": 6.0, "over_this_start,_with_that_move_but_no_barrier_eV": {"r²SCAN": -1.17, "HSE06": -1.54, "DD-PBE0": -2.18, "HISS": -2.34, "HSE06, relaxed": -1.61}}}, "search": "36 relaxations at neighbouring places, 11 NEBs and 15 saddles, some of which may be the same", "hops": [{"hop": "the O–O bond passes to another pair of O", "saddles_on_the_way": 2, "film's_change": {"furthest_move": "O by 1.96 Å", "move_over_0.5_Å": "2 O", "bonds_broken": "3 In–O", "bonds_made": "3 In–O and 2 Zn–O"}, "saddle": {"its_unstable_mode_moves_most": "O", "bonds": ["O–O at 1.994 Å", "O–O at 1.866 Å"], "its_anions": [{"atom": "O", "its_metals_(and_how_many_O_each_has)": "Zn at 1.95 Å (4 O), Zn at 2.14 Å (5 O), In at 2.17 Å (5 O), Zn at 2.36 Å (5 O)", "Bader_charge_e": -1.07}, {"atom": "O", "its_metals_(and_how_many_O_each_has)": "In at 2.11 Å (6 O), In at 2.16 Å (5 O), In at 2.29 Å (6 O), In at 2.59 Å (7 O)", "Bader_charge_e": -1.01}, {"atom": "O", "its_metals_(and_how_many_O_each_has)": "In at 2.13 Å (7 O), In at 2.22 Å (5 O)", "Bader_charge_e": -0.69}], "moving_O's_metals": "In at 2.13 Å (7 O), In at 2.22 Å (5 O)", "atoms_within_3.5_Å_of_the_moving_O_xyz": "O 0.00 0.00 0.00; O 0.86 -0.88 -1.40; O -0.61 1.12 1.53; In 0.19 1.62 -1.38; In 0.64 -0.58 2.05; In -1.08 -1.75 -1.78; O 2.36 -1.11 0.99; O -1.38 0.31 -2.46; O -1.58 2.51 -0.72; O 1.60 2.67 -0.16; Zn 1.32 2.44 1.81; O -0.86 -1.93 2.57; In 1.89 -2.64 -0.83; Zn 3.35 0.51 0.41; Zn -2.06 0.61 2.74; O -1.99 -2.85 -0.31", "imaginary_wavenumber_cm⁻¹": 300}, "end": {"it_is": "a peroxide ion", "bonds": ["O–O at 1.488 Å"], "its_anions": [{"atom": "O", "its_metals_(and_how_many_O_each_has)": "In at 2.13 Å (6 O), In at 2.21 Å (5 O), In at 2.37 Å (6 O)", "Bader_charge_e": -0.76}, {"atom": "O", "its_metals_(and_how_many_O_each_has)": "In at 2.13 Å (6 O), In at 2.29 Å (5 O)", "Bader_charge_e": -0.68}]}, "end_over_the_start_eV": {"r²SCAN": 0.61, "HSE06": 0.49, "DD-PBE0": 0.49, "HISS": 0.37, "HSE06, relaxed": 0.49}, "barrier_eV": {"r²SCAN": 0.97, "HSE06": 1.25, "DD-PBE0": 1.28, "HISS": 1.47, "HSE06, relaxed": 1.26}, "barrier's_range_across_methods": {"eV": 0.5, "percent_of_their_mean": 40}, "zero-point_change_eV": 0.01, "rates": {"100 °C": {"prefactor_THz": 2.2, "log10_of_the_rate_per_second": {"r²SCAN": -0.8, "HSE06": -4.6, "DD-PBE0": -4.9, "HISS": -7.5, "HSE06, relaxed": -4.7}, "range_in_decades": 6.7}, "250 °C": {"prefactor_THz": 2.2, "log10_of_the_rate_per_second": {"r²SCAN": 3.0, "HSE06": 0.3, "DD-PBE0": 0.0, "HISS": -1.8, "HSE06, relaxed": 0.2}, "range_in_decades": 4.8}, "400 °C": {"prefactor_THz": 2.2, "log10_of_the_rate_per_second": {"r²SCAN": 5.1, "HSE06": 3.0, "DD-PBE0": 2.8, "HISS": 1.3, "HSE06, relaxed": 2.9}, "range_in_decades": 3.7}}}], "barriers_of_the_other_hops_that_were_found,_in_r²SCAN_at_the_lower_cutoff_eV": [1.28, 1.29, 1.33, 1.52, 1.53, 1.64, 1.74], "notes": ["In r²SCAN, HSE06, DD-PBE0, HISS and relaxed HSE06, another charge's lowest form lies under the top of every hop that was found, so it may sooner change its charge in a film that has free electrons. Doing so in place may take more."]}], "note_on_the_runs": "A run of rough relaxations has up to four, with the time of all and the steps of the longest.", "run_times": ["rough r²SCAN relaxations of a search, in our DFT code, 15 runs (163 atoms): 285 to 2,853 s each on 4 vCPUs (AMD EPYC, Intel Xeon).", "rough r²SCAN bands, with their saddles and descents, in our DFT code, 32 runs (163 atoms): 172 to 3,588 s each on 4 vCPUs (AMD EPYC, Intel Xeon).", "r²SCAN saddle search and single point, in our DFT code, 3 runs (163 atoms): 228 to 696 s each on 8 vCPUs (AMD EPYC, Intel Xeon).", "single points in HSE06, DD-PBE0, HISS, with the search for lower states, in our DFT code, 6 runs (163 atoms): 612 to 1,927 s each on 16 vCPUs (AMD EPYC, Intel Xeon).", "HSE06 saddle search and single point, in our DFT code, 3 runs (163 atoms): 588 to 838 s each on 16 vCPUs (AMD EPYC).", "r²SCAN relaxation and single point, in our DFT code, 3 runs (163 atoms): 193 to 297 s each on 8 vCPUs (AMD EPYC, Intel Xeon).", "HSE06 relaxation and single point, in our DFT code, 3 runs (163 atoms): 567 to 802 s each on 16 vCPUs (AMD EPYC, Intel Xeon).", "the whole cell's rough r²SCAN force constants, by finite differences, in our DFT code, 5 runs (163 atoms): 11,175 to 23,401 s each on 4 vCPUs (AMD EPYC, Intel Xeon).", "the whole cell's rough r²SCAN force constants, by finite differences, in our DFT code, 2 runs (163 atoms): 245 to 256 s each on one H100.", "single points in r²SCAN, HSE06, DD-PBE0, HISS, with the search for lower states, in our DFT code, 3 runs (163 atoms): 46 to 58 s each on one H100."]}